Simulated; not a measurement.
{"formula": "GeO", "space_group": "Pca2_1", "property": "effective masses", "method": {"name": "r²SCAN+rVV10 without spin–orbit coupling or phonons, as the bare bands' conductivity masses, averaged over each edge's carriers at 300 K", "program": "The DFT code and BoltzTraP2 26.3.1", "known_error": "In our tests against HSE06 with spin–orbit coupling, r²SCAN's mean masses were 8% off for the electrons of 12 semiconductors and 13% off for the holes of nine, which were mostly too light."}, "notes": ["The layers lie in the ac plane.", "A carrier's mass is the harmonic mean over directions.", "The distance to the next band is the least at one k-point, among the states within 0.1 eV of the edge.", "Coordinates of k are in the reciprocal axes of the conventional cell.", "The remaining notes are on the crystal's structure and ground state.", "The gap in r²SCAN+rVV10 is typically 20 to 30% too narrow, by our tests."], "values": {"electron_mass_mₑ": 0.95, "electron_masses_by_direction_mₑ": {"along b": 0.73, "along a": 0.95, "along c": 1.4}, "electron_mass_within_layers_mₑ": 1.1, "electron_density_of_states_mass_mₑ": 1.8, "effective_density_of_conduction_states_at_300_K_per_cm3": 6.1e+19, "conduction_bottom_at": "near k = (0, 0.15, 0)", "distance_to_the_next_conduction_band_eV": 0.0, "hole_mass_mₑ": 0.96, "hole_masses_by_direction_mₑ": {"along b": 0.55, "along c": 1.3, "along a": 2.0}, "hole_mass_within_layers_mₑ": 1.5, "hole_density_of_states_mass_mₑ": 1.2, "effective_density_of_valence_states_at_300_K_per_cm3": 3.3e+19, "valence_top_at": "Γ", "distance_to_the_next_valence_band_eV": 1.06}, "structure": {"cell": {"a": 5.054, "b": 5.268, "c": 4.739}, "sites": [["Ge", "4a", 0.0372, 0.22, 0], ["O", "4a", 0.1232, 0.0951, 0.369]], "relaxed_in": "r²SCAN+rVV10", "starting_structure": "a guess, made by putting other elements into another crystal's structure, and relaxing or resizing it with learned potentials"}, "ground_state": {"method": "r²SCAN+rVV10", "program": "dft", "energy_above_hull_meV_per_atom": 170, "magnetic_order": "none"}, "run_times": {"this_property": ["r²SCAN+rVV10 single point with band energies, 2 runs (8 atoms, 96 k-points): 14 s (bands at 84 k-points) and 22 s (bands at 42 k-points) on 4 vCPUs.", "r²SCAN+rVV10 single point with band energies, 4 runs (8 atoms, 96 k-points): from 8 s to 11 s (both of those: bands at 320 k-points) on 16 vCPUs (AMD EPYC), summing to 39 s.", "BoltzTraP2, band interpolation and Boltzmann transport (8 atoms, 5 bands, 618 irreducible k-points): 30 s on 4 vCPUs (AMD EPYC).", "Together these used 15 vCPU-minutes."]}}